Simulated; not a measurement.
{"series": "Adsorption of compounds of Zr on bare anatase TiO₂(101)", "what_changes": "the ligands", "about": "These values are gathered from the members' own records, and the series may have further members that aren't given here. A pair of members is compared in the methods that have both. The methods disagree on it if two put it in opposite orders, each by more than any stated margin, and it's otherwise too close to tell if one is within that margin. Signs are counted likewise. A percentage is null where the mean size is within the margin. Agreement between methods doesn't show that they're right.", "quantities": [{"quantity": "adsorption energy, in eV", "methods_and_checks": ["Plane-wave PAW DFT, with one adsorbate in a periodic slab's cell. A learned potential proposed the poses, r²SCAN+rVV10 relaxed the best, and the other functionals took its lowest structure, which they relaxed again on metals and left as it was elsewhere, so another form may be lower in them. Each value is for the lowest structure found in which the adsorbate stays whole, counted from the clean slab and the free adsorbate, and is negative for binding. A member that reacted in every start, or in effect in its lowest structure, is missing. Reactions weren't searched for and no barrier was calculated, so a member with no remark on a lower product may be only metastable too. Members can also differ in their cell, as each one's coverage shows, and unlike surfaces in their slab's thickness and in how fully they're ended."], "members": [{"member": "ZrCl4", "note": "0.9 per nm²; Zr bonded to the surface's O at 2.09 Å; its class is unchecked against measurements", "r²SCAN+rVV10": -2.67, "rev-vdW-DF2": -2.14, "RPBE-D3": -1.64, "HSE06-D3": -2.95, "ωB97M-V": -2.76}, {"member": "Zr(NMe2)4", "note": "0.5 per nm²; Zr bonded to the surface's O at 2.10 Å, with 2 Zr–N bonds much stretched; its class is unchecked against measurements; its own record has a doubt", "r²SCAN+rVV10": -3.77, "rev-vdW-DF2": -3.05, "RPBE-D3": -2.94, "HSE06-D3": -3.93, "ωB97M-V": -3.95}, {"member": "ZrCp(NMe2)3", "note": "0.5 per nm²; N bonded to the surface's Ti at 2.08 Å; its class is unchecked against measurements", "r²SCAN+rVV10": -1.8, "rev-vdW-DF2": -1.24, "RPBE-D3": -1.23, "HSE06-D3": -1.94, "ωB97M-V": -1.92}, {"member": "Zr(NEtMe)4", "note": "0.5 per nm²; Zr bonded to the surface's O at 2.08 Å, with 2 Zr–N bonds much stretched; its class is unchecked against measurements; its own record has a doubt", "r²SCAN+rVV10": -3.27, "rev-vdW-DF2": -2.53, "RPBE-D3": -2.54, "HSE06-D3": -3.51, "ωB97M-V": -3.49}], "agreement": {"margin": 0.05, "all methods": {"on_each_member's_sign": {"agree": 4, "disagree": 0}, "on_each_pair's_order": {"agree": 6, "disagree": 0}}, "rev-vdW-DF2 against r²SCAN+rVV10": {"on_each_member's_sign": {"agree": 4, "disagree": 0}, "on_each_pair's_order": {"agree": 6, "disagree": 0}, "mean_difference": 0.638, "mean_absolute_difference_as_percent_of_the_mean_size": 22.2, "mean_absolute_difference_in_changes_between_members_as_percent_of_their_mean_size": 12.1}, "RPBE-D3 against r²SCAN+rVV10": {"on_each_member's_sign": {"agree": 4, "disagree": 0}, "on_each_pair's_order": {"agree": 6, "disagree": 0}, "mean_difference": 0.79, "mean_absolute_difference_as_percent_of_the_mean_size": 27.5, "mean_absolute_difference_in_changes_between_members_as_percent_of_their_mean_size": 22.7}, "HSE06-D3 against r²SCAN+rVV10": {"on_each_member's_sign": {"agree": 4, "disagree": 0}, "on_each_pair's_order": {"agree": 6, "disagree": 0}, "mean_difference": -0.205, "mean_absolute_difference_as_percent_of_the_mean_size": 7.1, "mean_absolute_difference_in_changes_between_members_as_percent_of_their_mean_size": 7.7}, "ωB97M-V against r²SCAN+rVV10": {"on_each_member's_sign": {"agree": 4, "disagree": 0}, "on_each_pair's_order": {"agree": 6, "disagree": 0}, "mean_difference": -0.153, "mean_absolute_difference_as_percent_of_the_mean_size": 5.3, "mean_absolute_difference_in_changes_between_members_as_percent_of_their_mean_size": 6.9}}}]}